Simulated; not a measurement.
{"property": "wetting of a surface by a metal: the energies of its first pseudomorphic layers", "metal": "Os", "substrate": "Zn(0001)", "series": ["Whole layers on Zn(0001), by the metal", "Whole layers of Os, by the substrate"], "slab": "The slab was cut from the bulk crystal, and its lowest 2 atoms are held. Its cell has 8 atoms.", "method": "Plane-wave PAW DFT, with a dipole correction, a 18×18 k-mesh and 0.15 eV of Gaussian smearing, from which the energies are extrapolated to none. r²SCAN+rVV10 (cutoff 570 eV) chose the structures. PBEsol (420 eV), rev-vdW-DF2 (420 eV) and RPBE (420 eV) relaxed those again wherever they give a value, with no wider search. Each of these has its own lattice constant, with r²SCAN+rVV10's c/a. In the DFT code each final energy had a search for lower electronic states with collinear spins, which doesn't try every magnetic order. There is no spin–orbit, zero-point or thermal term, and no vibrations were calculated. The free atom is in each method's lowest state, which needn't be the real atom's.", "search": "Each layer has one atom in the face's smallest cell. It was relaxed from each deep hollow of the best stack so far. Each method then relaxed the best again from a shifted start with no symmetry, while the other places may be saddles. The buried layer began as the first, with its atom and the substrate's top one swapped. The face's smallest cell allows nothing with a longer period, such as a slightly denser or looser layer, a dislocation, a ripple, or an alloy or antiferromagnetic order within a layer, any of which could lie lower. The clean face is unreconstructed too, which favours wetting where the real one reconstructs.", "definitions": "A layer's energy is the best stack's with it less the best without it, for each atom, over the unstrained bulk metal. If the first is negative, a whole layer is lower than large islands on this bare surface, so the metal wets it in equilibrium. If it's positive, this pseudomorphic layer alone doesn't wet.", "known_errors": "This method missed our own mark against measurements. In r²SCAN+rVV10 the first layer's sign gave the observed growth in 29 of 35 pairs, and wrongly said 'wets' in 1 and 'does not wet' in 5, while guessing that metals alone are wetted gets 29. Most of the latter misses are cobalt's. Real growth needn't be in equilibrium, and no nitride or carbide was among those pairs. On twelve of their own faces, metals' layers, which should be zero, were within 0.04 eV of it (about 1% of their cohesive energies). The smallest cell can hold a layer that isn't stable. Growing a stack layer by layer can miss a lower one. ", "layers'_energies_over_the_bulk_metal_eV": {"layer 1": {"r²SCAN+rVV10": 1.45, "PBEsol": 1.41, "rev-vdW-DF2": 1.4, "RPBE": 1.31}, "layer 2": {"r²SCAN+rVV10": 0.28, "PBEsol": 0.23, "rev-vdW-DF2": 0.17, "RPBE": 0.06}, "layer 3": {"r²SCAN+rVV10": 0.13, "PBEsol": 0.11, "rev-vdW-DF2": 0.04, "RPBE": -0.05}}, "agreement_on_the_sign": {"layer 1": "all 4 methods agree", "layer 2": "all 4 methods agree", "layer 3": "the methods disagree"}, "first_layer's_change_of_the_surface_energy_J_per_m2": {"r²SCAN+rVV10": 3.99, "PBEsol": 3.86, "rev-vdW-DF2": 3.76, "RPBE": 3.39}, "first_layer's_binding_against_free_atoms_eV": {"r²SCAN+rVV10": 7.11, "PBEsol": 8.06, "rev-vdW-DF2": 7.31, "RPBE": 6.28}, "first_layer_buried_under_the_substrate's_top_layer_over_lying_on_it_eV": {"r²SCAN+rVV10": -0.65, "PBEsol": -0.63, "rev-vdW-DF2": -0.64, "RPBE": -0.61}, "free_atom's_unpaired_electrons": {"r²SCAN+rVV10": 4.0, "PBEsol": 4.0, "rev-vdW-DF2": 4.0, "RPBE": 4.0}, "bulk_metal_cohesive_energy_eV": {"r²SCAN+rVV10": 8.56, "PBEsol": 9.46, "rev-vdW-DF2": 8.71, "RPBE": 7.59}, "in_r²SCAN+rVV10": {"surface_cell_ang": [[2.594, 0.0], [1.297, 2.247]], "bulk_metal": "hcp, with a = 2.731 Å and c = 4.309 Å", "principal_strains_of_the_layers_percent": {"against its own hcp (0001)": [-5.0, -5.0]}, "clean_slab": {"work_function_eV": 4.31}, "with 1 layer": {"neighbours_beneath_from_the_first_layer_up": ["3 Zn at 2.66 Å"], "top_layer's_other_places_over_this_one_eV": {"3 Zn at 2.66 Å, and straight above Zn at a depth of 4.52 Å": 0.03}, "bader_charges_from_the_first_layer_up_e": [-0.2], "Hirshfeld_moments_from_the_first_layer_up_muB": [0.0], "top_layer's_d_band_centre_within_-10_to_8_eV_of_the_Fermi_level_eV": -1.79, "work_function_eV": 5.69, "atoms_ang": ["Zn 0.000 0.000 2.000", "Zn 2.594 1.498 4.440", "Zn 0.000 -0.002 6.821", "Zn 2.594 1.495 9.243", "Zn 0.000 -0.004 11.740", "Zn 2.594 1.491 14.238", "Zn 0.000 -0.010 16.649", "Zn 2.594 1.485 18.953", "Os 5.189 2.981 21.155"]}, "with 2 layers": {"neighbours_beneath_from_the_first_layer_up": ["3 Zn at 2.75 Å", "3 Os at 2.60 Å, and straight above Zn at a depth of 6.79 Å"], "top_layer's_other_places_over_this_one_eV": {"3 Os at 2.59 Å, and straight above Zn at a depth of 4.42 Å": 0.03}, "bader_charges_from_the_first_layer_up_e": [-0.08, -0.03], "Hirshfeld_moments_from_the_first_layer_up_muB": [0.0, 0.0], "top_layer's_d_band_centre_within_-10_to_8_eV_of_the_Fermi_level_eV": -2.08, "work_function_eV": 5.31, "atoms_ang": ["Zn 0.000 0.000 2.000", "Zn 2.594 1.498 4.440", "Zn 0.000 0.000 6.828", "Zn 2.594 1.497 9.258", "Zn 0.000 -0.001 11.740", "Zn 2.594 1.496 14.223", "Zn 0.000 -0.003 16.643", "Zn 2.594 1.494 18.998", "Os 5.189 2.990 21.310", "Os 7.783 4.488 23.433"]}, "with 3 layers": {"neighbours_beneath_from_the_first_layer_up": ["3 Zn at 2.72 Å", "3 Os at 2.62 Å, and straight above Zn at a depth of 6.78 Å", "3 Os at 2.61 Å, and straight above Os at a depth of 4.29 Å"], "top_layer's_other_places_over_this_one_eV": {"3 Os at 2.65 Å, and straight above Zn at a depth of 6.65 Å": 0.17}, "bader_charges_from_the_first_layer_up_e": [-0.16, 0.11, -0.07], "Hirshfeld_moments_from_the_first_layer_up_muB": [0.0, 0.0, 0.0], "top_layer's_d_band_centre_within_-10_to_8_eV_of_the_Fermi_level_eV": -1.92, "work_function_eV": 5.59, "atoms_ang": ["Zn 0.000 0.000 2.000", "Zn 2.594 1.498 4.440", "Zn 0.000 0.000 6.824", "Zn 2.594 1.498 9.254", "Zn 0.000 0.001 11.745", "Zn 2.594 1.498 14.244", "Zn 0.000 0.000 16.666", "Zn 2.594 1.498 19.028", "Os 5.189 2.996 21.296", "Os 7.783 4.494 23.449", "Os 9.080 5.243 25.588"]}, "with the buried layer": {"top_atoms_ang": ["Zn 2.594 1.500 14.232", "Zn 0.000 0.003 16.545", "Os 2.594 1.501 18.778", "Zn 3.892 2.250 21.077"]}}, "run_times": ["r²SCAN+rVV10 relaxation of a bulk metal in the DFT code, 2 runs (2 atoms): 10 to 18 s each on 8 vCPUs (AMD EPYC).", "r²SCAN+rVV10 relaxation of a clean slab (8 atoms): 36 s on 16 vCPUs (AMD EPYC).", "r²SCAN+rVV10 relaxation of whole layers, with the search for lower states, in the DFT code, 8 runs (9 to 11 atoms): 216 to 326 s each on 8 vCPUs (AMD EPYC).", "r²SCAN+rVV10 relaxation of whole layers from a shifted start, with no symmetry, in the DFT code, 4 runs (9 to 11 atoms): 106 to 203 s each on 8 vCPUs (AMD EPYC, Intel Xeon).", "PBEsol relaxation of a bulk metal in the DFT code, 2 runs (2 atoms): 8 to 9 s each on 8 vCPUs (AMD EPYC).", "PBEsol relaxation of a clean slab (8 atoms): 5 s on 16 vCPUs (AMD EPYC).", "PBEsol relaxation of whole layers, with the search for lower states, in the DFT code, 4 runs (9 to 11 atoms): 58 to 132 s each on 8 vCPUs (AMD EPYC).", "PBEsol relaxation of whole layers from a shifted start, with no symmetry, in the DFT code, 4 runs (9 to 11 atoms): 51 to 93 s each on 8 vCPUs (AMD EPYC, Intel Xeon).", "rev-vdW-DF2 relaxation of a bulk metal in the DFT code, 2 runs (2 atoms): 12 to 17 s each on 8 vCPUs (AMD EPYC).", "rev-vdW-DF2 relaxation of a clean slab (8 atoms): 7 s on 16 vCPUs (AMD EPYC).", "rev-vdW-DF2 relaxation of whole layers, with the search for lower states, in the DFT code, 4 runs (9 to 11 atoms): 86 to 152 s each on 8 vCPUs (AMD EPYC).", "rev-vdW-DF2 relaxation of whole layers from a shifted start, with no symmetry, in the DFT code, 4 runs (9 to 11 atoms): 51 to 177 s each on 8 vCPUs (AMD EPYC).", "RPBE relaxation of a bulk metal in the DFT code, 2 runs (2 atoms): 8 to 9 s each on 8 vCPUs (AMD EPYC).", "RPBE relaxation of a clean slab (8 atoms): 8 s on 16 vCPUs (AMD EPYC).", "RPBE relaxation of whole layers, with the search for lower states, in the DFT code, 4 runs (9 to 11 atoms): 61 to 274 s each on 8 vCPUs (AMD EPYC).", "RPBE relaxation of whole layers from a shifted start, with no symmetry, in the DFT code, 4 runs (9 to 11 atoms): 48 to 185 s each on 8 vCPUs (AMD EPYC).", "r²SCAN+rVV10 single point of a clean slab, with the search for lower states, in the DFT code (8 atoms): 52 s on 16 vCPUs (AMD EPYC).", "r²SCAN+rVV10 states of a free atom in the DFT code (1 atoms): 363 s on 8 vCPUs (AMD EPYC).", "PBEsol single point of a clean slab, with the search for lower states, in the DFT code (8 atoms): 35 s on 16 vCPUs (AMD EPYC).", "PBEsol states of a free atom in the DFT code (1 atoms): 23 s on 8 vCPUs (AMD EPYC).", "rev-vdW-DF2 single point of a clean slab, with the search for lower states, in the DFT code (8 atoms): 24 s on 16 vCPUs (AMD EPYC).", "rev-vdW-DF2 states of a free atom in the DFT code (1 atoms): 43 s on 8 vCPUs (AMD EPYC).", "RPBE single point of a clean slab, with the search for lower states, in the DFT code (8 atoms): 24 s on 16 vCPUs (AMD EPYC).", "RPBE states of a free atom in the DFT code (1 atoms): 55 s on 8 vCPUs (AMD EPYC)."]}